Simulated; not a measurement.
{"series": "Adsorption of the dimethylaminosilanes on Ge(100)-(2×1), with one OH and one H on each dimer, and every OH on the same side of the row", "what_changes": "the number of amino groups", "about": "These values are gathered from the members' own records, and the series may have further members that aren't given here. A pair of members is compared in the methods that have both. The methods disagree on it if two put it in opposite orders, each by more than any stated margin, and it's otherwise too close to tell if one is within that margin. Signs are counted likewise. A percentage is null where the mean size is within the margin. Agreement between methods doesn't show that they're right.", "quantities": [{"quantity": "adsorption energy, in eV", "methods_and_checks": ["Plane-wave PAW DFT, with one adsorbate in a periodic slab's cell. A learned potential proposed the poses, r²SCAN+rVV10 relaxed the best, and the other functionals took its lowest structure, which they relaxed again on metals and left as it was elsewhere, so another form may be lower in them. Each value is for the lowest structure found in which the adsorbate stays whole, counted from the clean slab and the free adsorbate, and is negative for binding. A member that reacted in every start, or in effect in its lowest structure, is missing. Reactions weren't searched for and no barrier was calculated, so a member with no remark on a lower product may be only metastable too. Members can also differ in their cell, as each one's coverage shows, and unlike surfaces in their slab's thickness and in how fully they're ended."], "members": [{"member": "SiH4", "note": "0.8 per nm²; no bond to the surface; its class is unchecked against measurements", "r²SCAN+rVV10": -0.31, "rev-vdW-DF2": -0.28, "RPBE-D3": -0.26, "HSE06-D3": -0.37, "ωB97M-V": -0.35}, {"member": "SiH3(NMe2)", "note": "0.8 per nm²; hydrogen-bonded; the search also met a lower product of a reaction, at -0.96 eV in r²SCAN+rVV10; its class is unchecked against measurements", "r²SCAN+rVV10": -0.65, "rev-vdW-DF2": -0.63, "RPBE-D3": -0.52, "HSE06-D3": -0.65, "ωB97M-V": -0.62}, {"member": "SiH(NMe2)3", "note": "0.8 per nm²; hydrogen-bonded; the search also met a lower product of a reaction, at -1.45 eV in r²SCAN+rVV10; its class is unchecked against measurements", "r²SCAN+rVV10": -0.85, "rev-vdW-DF2": -0.79, "RPBE-D3": -0.71, "HSE06-D3": -0.85, "ωB97M-V": -0.85}], "agreement": {"margin": 0.05, "all methods": {"on_each_member's_sign": {"agree": 3, "disagree": 0}, "on_each_pair's_order": {"agree": 3, "disagree": 0}}, "rev-vdW-DF2 against r²SCAN+rVV10": {"on_each_member's_sign": {"agree": 3, "disagree": 0}, "on_each_pair's_order": {"agree": 3, "disagree": 0}, "mean_difference": 0.0367, "mean_absolute_difference_as_percent_of_the_mean_size": 6.1, "mean_absolute_difference_in_changes_between_members_as_percent_of_their_mean_size": 7.4}, "RPBE-D3 against r²SCAN+rVV10": {"on_each_member's_sign": {"agree": 3, "disagree": 0}, "on_each_pair's_order": {"agree": 3, "disagree": 0}, "mean_difference": 0.107, "mean_absolute_difference_as_percent_of_the_mean_size": 17.7, "mean_absolute_difference_in_changes_between_members_as_percent_of_their_mean_size": 16.7}, "HSE06-D3 against r²SCAN+rVV10": {"on_each_member's_sign": {"agree": 3, "disagree": 0}, "on_each_pair's_order": {"agree": 3, "disagree": 0}, "mean_difference": -0.02, "mean_absolute_difference_as_percent_of_the_mean_size": 3.3, "mean_absolute_difference_in_changes_between_members_as_percent_of_their_mean_size": 11.1}, "ωB97M-V against r²SCAN+rVV10": {"on_each_member's_sign": {"agree": 3, "disagree": 0}, "on_each_pair's_order": {"agree": 3, "disagree": 0}, "mean_difference": -0.00333, "mean_absolute_difference_as_percent_of_the_mean_size": 3.9, "mean_absolute_difference_in_changes_between_members_as_percent_of_their_mean_size": 13.0}}}]}